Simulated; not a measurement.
{"title": "Diffusion of In through Ta₅N₆, as an interstitial", "series": ["Guests in Ta₅N₆, between the sites", "In in conducting nitrides, between the sites"], "method": "Plane-wave PAW DFT in our DFT code, in a neutral periodic cell of the ideal crystal, of fixed size, at 0 K, with no zero-point energy or spin–orbit coupling. The learned potentials PET-MAD-S 1.6 and PET-OMat-S 1.0 proposed starting structures, and give none of the values. r²SCAN relaxed them with quicker settings: a 2×2×1 k-mesh, a smearing of 0.2 eV, coarser grids, larger cores for a host's late metals, and plane waves that fade out around 390 eV. r²SCAN's energies are single points at those structures, on a 7×7×3 mesh (interpolated from a coarser one) with that cutoff at 510 eV and a search for lower electronic and magnetic states, and are extrapolated from a smearing of 0.1 eV to none. PBEsol, RPBE and optB86b-vdW gave single points on the coarse mesh, with spin only where r²SCAN has moments and with those structures stretched to each one's own lattice, and take r²SCAN's correction for the mesh. Tantalum has 13 valence electrons.", "search": "As the barrier was high, each potential led a search of its own. In the one that is kept, the potential found 56 forms and tried 177 paths between them. Over both, r²SCAN made 58 relaxations, screened the saddles that could matter by single points, and made 35 climbing-image elastic bands, from bent starts. No saddle's vibrations were calculated. The search lets the guest push out a host atom that stays near, but adds no other defect to the ideal crystal. This is diffusion through the perfect lattice, while in a real film grain boundaries are often much faster.", "definitions": "The migration barrier is the highest saddle of the lowest path found on which the guest can travel without end, over the defect's lowest form. The highest saddle over the guest's own element is the solution energy plus the barrier. The guest comes from body-centred tetragonal In. A relaxation volume is by how much the defect would swell the crystal at a fixed shape (which the bulk modulus also assumes), and directions are on the conventional cell's three axes.", "known_errors": "Interstitials' barriers in compounds haven't been checked against measurements. In tests, a final mesh 1.6 times as dense moved 9 barriers by 0.01 eV on average (0.4% of their size, and 0.03 eV at most), and 21 vacancies' formation energies by 0.03 eV on average (1.4% of their size, and 0.13 eV at most). Cells of twice the size moved 14 barriers by 0.09 eV on average (3.0% of their size, and 0.39 eV at most), and 12 vacancies' formation energies by 0.07 eV on average (2.3% of their size, and 0.29 eV at most). VASP in our DFT code's place moved 7 barriers by 0.01 eV on average (0.3% of their size, and 0.02 eV at most), and 4 vacancies' formation energies by 0.01 eV on average (0.3% of their size, and 0.02 eV at most). The search can miss a lower path or form. Of 53 routes that a test searched again, twice as hard and with other potentials, 4 ended with a saddle or a resting form over 0.1 eV lower, and 2 with one that much higher, by up to 23% of the barrier. ", "doubts": ["Some of these results are doubtful; see the notes after them."], "host": {"name": "Ta₅N₆", "structure": "Nb₅N₆ type, with ordered metal vacancies", "space_group": "P6_3/mcm (193)", "r²SCAN lattice constants, Å": [5.186, 5.186, 10.42], "r²SCAN bulk modulus, GPa": 306, "supercell": "176 sites, at least 10.37 Å from their images", "formation energy, eV per atom": {"r²SCAN": -1.3, "PBEsol": -1.31, "RPBE": -0.93, "optB86b-vdW": -1.3}, "r²SCAN mean Bader charges, e": {"Ta": 2.05, "N": -1.71}}, "values": {"migration barrier, eV": {"PBEsol": 6.46, "RPBE": 5.86, "optB86b-vdW": 6.25}, "solution energy, eV": {"r²SCAN": 4.64, "PBEsol": 4.77, "RPBE": 5.19, "optB86b-vdW": 4.76}, "highest saddle over the guest's own element, eV": {"PBEsol": 11.24, "RPBE": 11.05, "optB86b-vdW": 11.02}, "directions": "That barrier is for travel in all three dimensions.", "with the guest never resting on a host atom's site": {"lowest such form over the lowest of all, eV": {"r²SCAN": 0.1, "PBEsol": 0.0, "RPBE": 0.01, "optB86b-vdW": 0.0}, "migration barrier from that form, eV": {"r²SCAN": 14.39, "PBEsol": 14.35, "RPBE": 13.24, "optB86b-vdW": 14.06}}}, "rates": {"about": "Each is log₁₀ of a rate in s⁻¹, as ν exp(−E/kT) with that functional's energy. ν is 3.6 THz, the frequency in a sine-shaped well of the limiting hop's r²SCAN height, length and mass. That leaves out the entropy and the number of equivalent hops, which can add two or more decades, and an error of 0.1 eV is 0.75 decades at 400 °C.", "one interstitial's passages over the highest saddle": {"100 °C": {"r²SCAN": -73.4, "PBEsol": -74.8, "RPBE": -66.5, "optB86b-vdW": -71.9}, "400 °C": {"r²SCAN": -35.1, "PBEsol": -35.8, "RPBE": -31.3, "optB86b-vdW": -34.3}, "800 °C": {"r²SCAN": -17.3, "PBEsol": -17.8, "RPBE": -15.0, "optB86b-vdW": -16.8}}}, "the lowest form, in r²SCAN": {"form": "The guest is on a site of Ta, 0.11 Å from its centre. An atom of Ta (3.3 Å from the guest) lies off the sites, 2.14 Å from an atom of N.", "guest's nearest atoms' distances, Å": {"N": [2.14, 2.15, 2.21, 2.22, 2.24, 2.26]}, "guest's Bader charge, e": 1.79, "guest's Bader volume, Å³": 10.6, "guest's moment, μB": 0.0, "relaxation volume, Å³": 12.8, "atoms around the guest (x y z from it, Å)": "N -0.79 1.44 -1.37; N 0.77 1.49 1.35; N 1.74 -0.23 -1.35; N -1.77 -0.19 1.33; N 0.85 -1.62 1.28; N -0.91 -1.64 -1.27; Ta 0.04 2.99 -0.01; Ta -2.73 -1.53 0.02; Ta 0.91 1.36 -2.68; Ta 2.75 -1.52 0.00; Ta 1.71 -0.04 2.66; Ta -0.95 1.41 2.66; Ta -1.74 -0.10 -2.64; Ta -0.89 -1.61 2.69; Ta 0.05 -3.26 -0.01; Ta 0.85 -1.66 -2.69"}, "the highest saddle, in r²SCAN": {"on a hop in which": "an atom of Ta moves 2.96 Å", "guest's nearest atoms' distances, Å": {"N": [2.13, 2.18, 2.26, 2.27, 2.31, 2.4]}, "guest's Bader charge, e": 1.51, "guest's Bader volume, Å³": 11.1, "guest's moment, μB": 0.0, "relaxation volume, Å³": 21.0, "atoms around the guest (x y z from it, Å)": "N 1.11 1.38 1.18; N -1.73 0.15 -1.32; N 1.12 -1.44 -1.32; N 1.11 -1.43 1.37; N -1.73 0.09 1.53; N 1.06 1.63 -1.41; Ta -2.46 -1.44 0.11; Ta 0.14 -2.88 0.05; Ta -2.48 1.63 0.15; Ta -0.74 1.59 -2.49; Ta 0.22 3.06 -0.09; Ta 1.86 0.11 -2.47; Ta -0.62 -1.31 2.75; Ta 2.83 -1.42 0.07; Ta 2.79 1.63 -0.01; Ta 1.77 0.04 2.77"}, "path": {"about": "Energies here are r²SCAN's with the quicker settings, over form A, which is the lowest with the final ones. These hops can be repeated without end in this periodic cell, if perhaps not in an endless crystal, and each round advances the guest by 11.64 Å along [1 0 1] on average.", "forms": {"A": {"energy, eV": 0.0, "form": "The guest is on a site of Ta, 0.11 Å from its centre. An atom of Ta (3.3 Å from the guest) lies off the sites, 2.14 Å from an atom of N."}, "B": {"energy, eV": 2.83, "form": "The guest is on a site of Ta, 0.15 Å from its centre. Empty or shared site: Ta (3.1 Å from the guest). An atom of Ta (3.1 Å from the guest) lies off the sites, 2.13 Å from an atom of N. An atom of Ta (3.2 Å from the guest) lies off the sites, 2.16 Å from an atom of N."}, "C": {"energy, eV": 2.96, "form": "The guest is on a site of Ta, 0.13 Å from its centre. Empty or shared site: Ta (3.1 Å from the guest). An atom of Ta (3.1 Å from the guest) lies off the sites, 2.11 Å from an atom of N. An atom of Ta (4.4 Å from the guest) lies off the sites, 2.11 Å from an atom of N."}, "D": {"energy, eV": 2.22, "form": "The guest is on a site of Ta, 0.09 Å from its centre. An atom of Ta (3.2 Å from the guest) lies off the sites, 2.15 Å from an atom of N."}, "E": {"energy, eV": 2.73, "form": "The guest lies off the sites, 2.09 Å from the nearest. Empty or shared site: Ta (3.0 Å from the guest). An atom of Ta (5.0 Å from the guest) lies off the sites, 2.08 Å from an atom of N."}, "F": {"energy, eV": 0.01, "form": "The guest lies off the sites, 2.17 Å from the nearest."}}, "hops": [{"from": "A", "to": "B", "in which": "an atom of Ta moves 3.06 Å", "top, eV": 6.13}, {"from": "B", "to": "C", "in which": "the guest moves 3.02 Å", "top, eV": 4.98}, {"from": "C", "to": "D", "in which": "an atom of Ta moves 2.96 Å", "top, eV": 6.42}, {"from": "D", "to": "E", "in which": "the guest moves 2.88 Å", "top, eV": 4.38}, {"from": "E", "to": "F", "in which": "an atom of Ta moves 2.83 Å", "top, eV": 6.09}, {"from": "F", "to": "E", "in which": "an atom of Ta moves 2.83 Å", "top, eV": 6.09}, {"from": "E", "to": "D", "in which": "the guest moves 2.88 Å", "top, eV": 4.38}, {"from": "D", "to": "C", "in which": "an atom of Ta moves 2.96 Å", "top, eV": 6.42}, {"from": "C", "to": "B", "in which": "the guest moves 3.02 Å", "top, eV": 4.98}, {"from": "B", "to": "A", "in which": "an atom of Ta moves 3.06 Å", "top, eV": 6.13}]}, "notes_on_the_results": {"doubts": ["In r²SCAN this ideal crystal would gain by forming vacancies at any chemical potentials, so a real one probably differs from it, and nothing is given for an equilibrium.", "The search stopped with hops still untried that might give a lower path."]}, "run_times": ["r²SCAN relaxation of the perfect supercell, in our DFT code (176 atoms): 78 s on 16 vCPUs (AMD EPYC).", "r²SCAN single points at the full cutoff, on the fine mesh with a search for lower electronic states, and on the coarse mesh, in our DFT code (176 atoms): 936 s on 32 vCPUs (Intel Xeon).", "single points in PBEsol, RPBE, optB86b-vdW, in our DFT code (176 atoms): 136 s on 8 vCPUs (AMD EPYC).", "relaxations of a reference crystal or molecule in each functional, in our DFT code, 8 runs (1 to 22 atoms): 5 to 45 s each on 8 vCPUs (AMD EPYC).", "a search for forms and paths with the learned potential PET-MAD-S 1.6, which only proposes structures (177 atoms): 9,366 s on 8 vCPUs (AMD EPYC).", "a stretch of the search for the lowest path, which is many r²SCAN relaxations and elastic bands, in our DFT code, 2 runs (177 atoms): 529 to 988 s each on one H100.", "a search for forms and paths with the learned potential PET-OMat-S 1.0, which only proposes structures (177 atoms): 10,541 s on 8 vCPUs (AMD EPYC).", "r²SCAN single points at the full cutoff, on the fine mesh with a search for lower electronic states, and on the coarse mesh, in our DFT code, 5 runs (177 atoms): 46 to 60 s each on one H100.", "single points in PBEsol, RPBE, optB86b-vdW, in our DFT code (177 atoms): 30 s on one H100."]}